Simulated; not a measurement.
{"formula": "Sr3ZrF10", "space_group": "Cmcm", "property": "lattice thermal conductivity", "of": {"temperature_K": 300}, "method": {"name": "harmonic phonons by finite displacements in r²SCAN", "program": "Our DFT code for the forces and phonopy 4.13 for the interpolation, with our own scripts for the force constants and sums", "known_error": "In our tests of r²SCAN, 11 of 136 crystals with a measured structure had an imaginary mode, and in 7 crystals whose lowest mode was at 20i to 73i cm⁻¹, VASP's lay within 9 cm⁻¹ of it."}, "notes": ["Wavevectors q are in the reciprocal axes of the conventional cell. After ≡ comes the shortest equivalent one.", "The remaining notes are on the crystal's structure and ground state.", "The gap of a halide in r²SCAN is typically 25 to 35% too narrow, by our tests."], "caution": "Some of these results are doubtful; see the notes after them.", "structure": {"cell": {"a": 10.435, "b": 12.661, "c": 5.857}, "sites": [["Sr", "4c", 0, 0.1083, 0.25], ["Sr", "8g", 0.2162, 0.3911, 0.25], ["Zr", "4c", 0, 0.6822, 0.25], ["F", "8e", 0.1367, 0, 0], ["F", "8f", 0, 0.3989, 0.0486], ["F", "8g", 0.1693, 0.5924, 0.25], ["F", "16h", 0.1222, 0.2248, 0.5304]], "relaxed_in": "r²SCAN", "starting_structure": "a guess, made by putting other elements into another crystal's structure, and relaxing or resizing it with learned potentials"}, "values": {"conductivity_W_per_m_K": null}, "ground_state": {"method": "r²SCAN", "program": "our DFT code", "energy_above_hull_meV_per_atom": 2, "magnetic_order": "none"}, "notes_on_the_results": {"notes": ["No conductivity was calculated, since the Boltzmann equation needs every phonon to be real.", "There are imaginary modes at 3 of the 6 wavevectors that were calculated. The lowest calculated mode is 62i cm⁻¹ at the zone-boundary point q = (1, 0, 0) ≡ (0, 1, 0). It has 94% of its kinetic energy on F. F moves furthest. So the crystal would distort at 0 K, unless zero-point motion prevents it. Heat can make such a structure stable, which harmonic phonons can't show."]}, "run_times": {"this_property": ["Our DFT code, r²SCAN single point (28 atoms, 32 k-points): 23 s on 4 vCPUs (AMD EPYC).", "Our DFT code, r²SCAN single point, 108 runs: from 7 s (28 atoms, 32 k-points) to 28 s (56 atoms, 16 k-points) on 16 vCPUs (AMD EPYC), summing to 32 min.", "Our DFT code, r²SCAN DFPT permittivity and Born charges with their ground state (28 atoms, 32 k-points, further k-points of its own for the field's response): 18 s on 16 vCPUs (AMD EPYC).", "phonopy, phonon spectrum and thermal properties from given force constants (28 atoms): 7 s on 4 vCPUs (AMD EPYC).", "phonopy, phonon density of states from given force constants (28 atoms): 3 s on 4 vCPUs (AMD EPYC).", "Together these used 8.6 vCPU-hours."]}}